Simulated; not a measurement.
{"material": "Pnma SrY₂O₄(100) on R-3 CrGeTe₃(0001)", "family": "junctions of semiconductors and insulators", "design": {"substrate": "CrGeTe3", "film": "SrY2O4", "fit": 1}, "method": "One abrupt interface between two stoichiometric slabs in vacuum, at 0 K, with the film strained to the substrate. Indices are on the axes of each space group's standard setting. Each crystal was relaxed beforehand in r²SCAN+rVV10 in VASP. The learned potential PET-MAD ranked its faces and endings, and with D3 chose the arrangement, and but for magnetic metals and some other magnets set the film's thinning and inner displacements and each slab's far face, which DFT holds as they are. r²SCAN+rVV10 in our DFT code (PAW, 480 eV, dipole correction) relaxed up to 6 Å on each side of the interface, and the same atoms of each slab alone, for up to three pairs of endings. The values are those of the pair with the highest work of separation less the cost of its two cuts, which is the potential's less what the bare slabs gain in DFT. Band edges are those of the unstrained bulk crystals in HSE06, plus any spin–orbit shift, lined up by the atoms' potentials in each slab's middle, and followed to the interface along any field there. The spin–orbit shifts of CrGeTe₃ are HSE06's own, on that build. They're how far the whole zone's edges move, against the mean potential, when the coupling is turned on. The spin–orbit shifts of SrY₂O₄ are from r²SCAN in VASP.", "check_against_measurements": {"summary": "The valence offsets were compared with published measurements on 103 pairs, whatever face was measured, and the conduction offsets on 40, many of them derived from measured gaps. They were 0.91 and 0.93 eV off (root mean square). Half of the valence offsets were within 0.38 eV, but 19 missed by over 1 eV, and the worst by 3.9 eV. Sorted afterwards, those with a face that is said to be made neutral by a partly filled plane, or with a warning of a field, did no better than predicting no change, and those with a gap of over 6 eV were about 1.2 eV off. The work and the dipole are unchecked. About a fifth of the library was added after this comparison: most of its magnets, ordered alloys and semimetals, every crystal of over 24 atoms, and those with Pr, Nd or a noble gas.", "properties": {"valence offset": {"bar": "missed, with a mean error in a change of 0.92 eV, against a bar of 0.35 and 1.76 for predicting no change", "least_change_taken_as_resolved": "0.95 eV"}, "conduction offset": {"bar": "missed, with a mean error in a change of 0.70 eV, against a bar of 0.35 and 1.42 for predicting no change", "least_change_taken_as_resolved": "0.95 eV"}}}, "known_limit": "Our DFT code often warns that a k-mesh, which is shifted off Γ, lacks the crystal's symmetry. For 107 bulk crystals with that warning, the HSE06 gaps were within 0.1 eV of VASP's. Its effect on the slabs is untested.", "warnings": ["HSE06 can miss a magnet's gap by over 1 eV. It makes those of iron(III)'s and chromium(III)'s oxides too wide, and those of manganese(II)'s compounds too narrow.", "Only those faces of SrY₂O₄ that have small cells were tried, so it may have one of lower energy.", "Nothing tests how far the two crystals would react in time, or whether this interface could be grown. Other faces, endings or oxygen contents can give very different values."], "caution": "Some of these results are doubtful; see the notes after them.", "substrate": {"formula": "CrGeTe3", "space_group": "R-3", "lattice_lengths_A": [6.875, 6.875, 20.793], "face": "(0001)", "cells_in_the_ending": 1, "outer_planes_before_relaxing": "Te₃, Ge at 0.5 Å, Cr₂ at 1.7 Å, Ge at 2.9 Å", "on_the_relaxed_bare_face": "each element's outermost atom lies at a depth of 0.0 Å for Te, 0.5 Å for Ge and 1.7 Å for Cr", "hse06_gap_eV": 0.55, "r2scan_rvv10_gap_without_spin_orbit_coupling_eV": 0.65, "spin_orbit_coupling_included": true, "bare_ionisation_energy_eV": 5.11, "bare_electron_affinity_eV": 4.56}, "film": {"formula": "SrY2O4", "space_group": "Pnma", "lattice_lengths_A": [10.03, 3.404, 11.889], "face": "(100)", "cells_in_the_ending": 1, "outer_planes_before_relaxing": "Sr, O at 0.4 Å, O at 1.2 Å, Y₂O at 1.7 Å (the cut goes through a plane of Sr₂, and leaves it partly filled, with Sr)", "on_the_relaxed_bare_face": "each element's outermost atom lies at a depth of 0.0 Å for Sr, 0.2 Å for O and 1.4 Å for Y", "note": "The lattice lengths are the unstrained crystal's, and the bare levels the strained film's.", "hse06_gap_eV": 5.3, "r2scan_rvv10_gap_without_spin_orbit_coupling_eV": 4.25, "spin_orbit_coupling_included": true, "bare_ionisation_energy_eV": 5.06, "bare_electron_affinity_eV": -0.24}, "fit": "2 cells of SrY₂O₄(100) on 2 of CrGeTe₃(0001), with [010] along [2-1-10], in 81.9 Å² and 192 atoms; the film is strained by +1.0% and +0.2% in the plane and −0.4% along its normal", "values": {"valence_offset_eV": -0.5, "conduction_offset_eV": 4.25, "work_of_separation_J_per_m2": 0.33, "shortest_distance_across_A": 3.3, "interface_dipole_eV": -0.55, "alignment": "straddling (type I), with the lower conduction edge in CrGeTe₃ and the higher valence edge in CrGeTe₃"}, "standard_errors": {}, "definitions": {"valence_offset_eV": "The film's valence edge less the substrate's.", "conduction_offset_eV": "The film's conduction edge less the substrate's.", "work_of_separation_J_per_m2": "The energy to part the interface into two relaxed slabs, with the film still strained.", "shortest_distance_across_A": "The shortest distance between an atom of the substrate and one of the film.", "interface_dipole_eV": "How far joining raises the film's levels against the substrate's, from where a common vacuum level puts them."}, "search": ["the learned potential PET-MAD, with D3's dispersion, relaxed 32 placings, and has a work of separation of 0.45 J/m² for this one", "CrGeTe₃ ends, before relaxing and in one cell of its face, in Te₃, Ge at 0.5 Å, Cr₂ at 1.7 Å, Ge at 2.9 Å", "SrY₂O₄ ends, before relaxing and in one cell of its face, in Sr, O at 0.4 Å, O at 1.2 Å, Y₂O at 1.7 Å (the cut goes through a plane of Sr₂, and leaves it partly filled, with Sr)", "the potential has no spin, and was given Al in place of Cr", "in the search, magnetic CrGeTe₃ kept its bulk's structure throughout"], "other_endings": [], "bonding": "shortest distance across 3.30 Å (O–Te, the film's atom first); contacts within 1.17 times their covalent radii and 0.7 Å of both atoms' shortest: Sr–Te 4.9 per nm² at 3.39–3.83 Å", "magnetism": ["bulk CrGeTe₃ is ferromagnetic, with 3.3 µB on Cr and 3.0 µB for each formula unit, which came lowest from 8 collinear starts in VASP's r²SCAN before it was relaxed, though another nearly ties with it; longer and non-collinear orders weren't tried, and the real crystal's may differ", "in our DFT code's spheres, which differ from VASP's, its magnetic atoms nearest the interface have 3.2 µB on Cr, against 3.2 µB on Cr at the bare face; inside the slab they have 3.2 µB on Cr", "CrGeTe₃'s spin–orbit shifts are for one arbitrary direction of its spins", "with spins started as in the bulk, the joined cell has 48.0 µB, and its parts 48.0"], "moments_of_the_structures_atoms_bohr_magnetons": [-0.09, -0.09, -0.09, 0.03, 3.2, 3.19, 0.03, -0.09, -0.09, -0.09, -0.09, -0.09, -0.09, 0.03, 3.2, 3.2, 0.03, -0.09, -0.09, -0.09, -0.09, -0.09, -0.09, 0.03, 3.2, 3.2, 0.03, -0.09, -0.09, -0.09, -0.1, -0.09, -0.09, 0.03, 3.19, 3.21, 0.03, -0.08, -0.09, -0.09, -0.09, -0.09, -0.09, 0.03, 3.2, 3.19, 0.03, -0.09, -0.09, -0.09, -0.09, -0.09, -0.09, 0.03, 3.2, 3.2, 0.03, -0.09, -0.09, -0.09, -0.09, -0.09, -0.09, 0.03, 3.2, 3.2, 0.03, -0.09, -0.09, -0.09, -0.09, -0.1, -0.1, 0.03, 3.24, 3.22, 0.03, -0.1, -0.09, -0.1, 0.0, -0.0, -0.0, 0.0, 0.0, -0.0, 0.0, -0.0, -0.0, 0.0, -0.0, -0.0, -0.0, 0.0, 0.0, -0.0, -0.0, 0.0, 0.0, -0.0, -0.0, -0.0, -0.0, 0.0, 0.0, -0.0, -0.0, 0.0, 0.0, -0.0, -0.0, 0.0, -0.0, -0.0, -0.0, -0.0, -0.0, 0.0, -0.0, -0.0, -0.0, 0.0, 0.0, -0.0, -0.0, 0.0, -0.0, -0.0, -0.0, -0.0, -0.0, 0.0, 0.0, -0.0, -0.04, 0.0, 0.0, -0.0, -0.0, 0.0, 0.0, -0.0, 0.0, -0.0, -0.0, 0.0, 0.0, -0.0, -0.0, 0.0, 0.0, -0.0, -0.0, 0.0, 0.0, -0.0, -0.0, -0.0, -0.0, 0.0, 0.0, -0.0, -0.0, 0.0, 0.0, -0.0, -0.0, 0.0, -0.0, -0.0, -0.0, -0.0, -0.0, 0.0, 0.0, -0.0, -0.0, 0.0, 0.0, -0.0, -0.0, 0.0, -0.0, -0.0, -0.0, -0.0, -0.0, 0.0, 0.0, -0.0, -0.06, 0.0], "structure": {"cell_A": [[6.875, 0.0, 0.0], [0.0, 11.908, 0.0], [0.0, 0.0, 60.48]], "symbols": "Te Te Te Ge Cr Cr Ge Te Te Te Te Te Te Ge Cr Cr Ge Te Te Te Te Te Te Ge Cr Cr Ge Te Te Te Te Te Te Ge Cr Cr Ge Te Te Te Te Te Te Ge Cr Cr Ge Te Te Te Te Te Te Ge Cr Cr Ge Te Te Te Te Te Te Ge Cr Cr Ge Te Te Te Te Te Te Ge Cr Cr Ge Te Te Te Sr O O Y Y O O O O Y Y O O Sr Sr O O Y Y O O O O Y Y O O Sr Sr O O Y Y O O O O Y Y O O Sr Sr O O Y Y O O O O Y Y O O Sr Sr O O Y Y O O O O Y Y O O Sr Sr O O Y Y O O O O Y Y O O Sr Sr O O Y Y O O O O Y Y O O Sr Sr O O Y Y O O O O Y Y O O Sr", "substrate_atoms": 80, "positions_from_the_learned_potential_A": [[2.15, 0.2, 6.86], [5.62, 1.76, 6.86], [2.54, 3.99, 6.86], [6.88, 3.97, 7.39], [3.44, 1.98, 8.56], [6.88, 0.0, 8.61], [6.88, 3.97, 9.77], [1.29, 1.78, 10.31], [4.69, 0.22, 10.31], [4.34, 3.95, 10.31], [2.15, 4.17, 13.79], [5.62, 5.73, 13.79], [5.97, 2.0, 13.79], [3.44, 1.98, 14.32], [3.44, 5.95, 15.49], [6.88, 3.97, 15.54], [3.44, 1.98, 16.71], [1.29, 5.75, 17.24], [4.69, 4.19, 17.24], [0.9, 1.96, 17.24], [5.59, 2.19, 20.72], [2.19, 3.75, 20.72], [2.54, 0.02, 20.72], [3.44, 5.95, 21.25], [0.0, 3.97, 22.42], [3.44, 1.98, 22.47], [3.44, 5.95, 23.64], [4.72, 3.77, 24.17], [1.25, 2.21, 24.17], [0.9, 5.93, 24.17], [2.15, 0.2, 27.65], [5.62, 1.76, 27.65], [2.54, 3.99, 27.65], [6.88, 3.97, 28.18], [3.44, 1.98, 29.35], [6.88, 0.0, 29.4], [6.88, 3.97, 30.57], [1.29, 1.78, 31.1], [4.69, 0.22, 31.1], [4.34, 3.95, 31.1], [5.59, 6.16, 6.86], [2.19, 7.72, 6.86], [5.97, 9.94, 6.86], [3.44, 9.92, 7.39], [0.0, 7.94, 8.56], [3.44, 5.95, 8.61], [3.44, 9.92, 9.77], [4.72, 7.74, 10.31], [1.25, 6.18, 10.31], [0.9, 9.9, 10.31], [5.59, 10.12, 13.79], [2.19, 11.69, 13.79], [2.54, 7.96, 13.79], [6.88, 7.94, 14.32], [0.0, 11.91, 15.49], [3.44, 9.92, 15.54], [6.88, 7.94, 16.71], [4.72, 11.71, 17.24], [1.25, 10.15, 17.24], [4.34, 7.92, 17.24], [2.15, 8.14, 20.72], [5.62, 9.7, 20.72], [5.97, 5.97, 20.72], [6.88, 11.91, 21.25], [3.44, 9.92, 22.42], [6.88, 7.94, 22.47], [6.88, 11.91, 23.64], [1.29, 9.72, 24.17], [4.69, 8.16, 24.17], [4.34, 11.89, 24.17], [5.59, 6.16, 27.65], [2.19, 7.72, 27.65], [5.97, 9.94, 27.65], [3.44, 9.92, 28.18], [0.0, 7.94, 29.35], [3.44, 5.95, 29.4], [3.44, 9.92, 30.57], [4.72, 7.74, 31.1], [1.25, 6.18, 31.1], [0.9, 9.9, 31.1], [5.11, 6.21, 53.62], [3.39, 4.49, 53.39], [3.39, 7.9, 52.72], [5.11, 3.46, 52.18], [5.11, 9.41, 52.0], [5.11, 1.31, 52.01], [3.39, 10.55, 51.4], [5.11, 5.59, 51.19], [3.39, 3.15, 50.62], [3.39, 6.76, 50.55], [3.39, 0.84, 50.74], [5.11, 8.35, 50.12], [5.11, 0.05, 49.23], [3.39, 10.0, 48.85], [5.11, 3.88, 48.86], [3.39, 6.06, 48.47], [3.39, 2.4, 47.62], [5.11, 6.81, 47.15], [5.11, 0.84, 47.12], [5.11, 9.07, 47.09], [3.39, 11.5, 46.5], [5.11, 4.76, 46.22], [3.39, 7.2, 45.62], [3.39, 3.51, 45.6], [3.39, 9.46, 45.57], [5.11, 1.95, 45.09], [5.11, 10.23, 44.24], [3.39, 0.42, 43.88], [5.11, 6.37, 43.84], [3.39, 4.28, 43.48], [3.39, 7.91, 42.63], [5.11, 3.51, 42.15], [5.11, 9.47, 42.12], [5.11, 1.25, 42.1], [3.39, 10.72, 41.51], [5.11, 5.56, 41.22], [3.39, 3.12, 40.63], [3.39, 6.8, 40.61], [3.39, 0.85, 40.58], [5.11, 8.36, 40.1], [5.11, 0.12, 39.27], [3.39, 9.84, 38.83], [5.1, 4.04, 38.84], [3.39, 6.01, 38.5], [3.39, 2.41, 37.59], [5.12, 6.79, 36.95], [5.11, 0.8, 37.16], [5.11, 9.08, 37.12], [3.39, 11.51, 36.59], [5.11, 4.59, 36.32], [3.4, 7.26, 35.68], [3.4, 3.46, 35.68], [3.41, 9.42, 35.53], [5.11, 1.92, 35.04], [5.11, 10.42, 34.38], [3.35, 0.29, 34.09], [1.67, 6.21, 53.62], [6.83, 4.49, 53.39], [6.82, 7.9, 52.72], [1.67, 3.46, 52.18], [1.67, 9.41, 52.0], [1.67, 1.31, 52.01], [6.83, 10.55, 51.4], [1.67, 5.59, 51.19], [6.83, 3.15, 50.62], [6.83, 6.76, 50.55], [6.83, 0.84, 50.74], [1.67, 8.35, 50.12], [1.67, 0.05, 49.23], [6.83, 10.0, 48.85], [1.67, 3.88, 48.86], [6.83, 6.06, 48.47], [6.83, 2.4, 47.62], [1.67, 6.81, 47.15], [1.67, 0.84, 47.12], [1.67, 9.07, 47.09], [6.83, 11.5, 46.5], [1.67, 4.76, 46.22], [6.83, 7.2, 45.62], [6.83, 3.51, 45.6], [6.83, 9.46, 45.57], [1.67, 1.95, 45.09], [1.67, 10.23, 44.24], [6.83, 0.42, 43.88], [1.67, 6.37, 43.84], [6.83, 4.28, 43.48], [6.83, 7.91, 42.63], [1.67, 3.51, 42.15], [1.67, 9.47, 42.12], [1.67, 1.25, 42.1], [6.83, 10.72, 41.51], [1.67, 5.56, 41.22], [6.83, 3.12, 40.63], [6.83, 6.8, 40.61], [6.83, 0.85, 40.58], [1.67, 8.36, 40.1], [1.67, 0.12, 39.27], [6.83, 9.84, 38.84], [1.67, 4.05, 38.84], [6.83, 6.0, 38.5], [6.83, 2.4, 37.61], [1.68, 6.79, 36.95], [1.67, 0.8, 37.16], [1.68, 9.08, 37.13], [6.83, 11.51, 36.59], [1.68, 4.6, 36.31], [6.83, 7.27, 35.69], [6.83, 3.43, 35.72], [6.84, 9.44, 35.56], [1.66, 1.93, 35.06], [1.68, 10.44, 34.4], [6.8, 0.24, 33.99]], "relaxed_positions_A": [[2.15, 0.2, 6.86], [5.62, 1.76, 6.86], [2.54, 3.99, 6.86], [6.88, 3.97, 7.39], [3.44, 1.98, 8.56], [6.88, 0.0, 8.61], [6.88, 3.97, 9.77], [1.29, 1.78, 10.31], [4.69, 0.22, 10.31], [4.34, 3.95, 10.31], [2.15, 4.17, 13.79], [5.62, 5.73, 13.79], [5.97, 2.0, 13.79], [3.44, 1.98, 14.32], [3.44, 5.95, 15.49], [6.88, 3.97, 15.54], [3.44, 1.98, 16.71], [1.29, 5.75, 17.24], [4.69, 4.19, 17.24], [0.9, 1.96, 17.24], [5.59, 2.19, 20.72], [2.19, 3.75, 20.72], [2.54, 0.02, 20.72], [3.44, 5.95, 21.25], [0.0, 3.97, 22.42], [3.44, 1.98, 22.47], [3.44, 5.95, 23.64], [4.72, 3.77, 24.17], [1.25, 2.21, 24.17], [0.9, 5.93, 24.17], [2.18, 0.2, 27.64], [5.63, 1.77, 27.63], [2.53, 4.0, 27.67], [6.87, 3.97, 28.2], [3.45, 2.0, 29.34], [6.9, -0.02, 29.35], [6.88, 4.01, 30.58], [1.28, 1.79, 31.07], [4.71, 0.2, 31.01], [4.34, 3.95, 31.14], [5.59, 6.16, 6.86], [2.19, 7.72, 6.86], [5.97, 9.94, 6.86], [3.44, 9.92, 7.39], [0.0, 7.94, 8.56], [3.44, 5.95, 8.61], [3.44, 9.92, 9.77], [4.72, 7.74, 10.31], [1.25, 6.18, 10.31], [0.9, 9.9, 10.31], [5.59, 10.12, 13.79], [2.19, 11.69, 13.79], [2.54, 7.96, 13.79], [6.88, 7.94, 14.32], [0.0, 11.91, 15.49], [3.44, 9.92, 15.54], [6.88, 7.94, 16.71], [4.72, 11.71, 17.24], [1.25, 10.15, 17.24], [4.34, 7.92, 17.24], [2.15, 8.14, 20.72], [5.62, 9.7, 20.72], [5.97, 5.97, 20.72], [6.88, 11.91, 21.25], [3.44, 9.92, 22.42], [6.88, 7.94, 22.47], [6.88, 11.91, 23.64], [1.29, 9.72, 24.17], [4.69, 8.16, 24.17], [4.34, 11.89, 24.17], [5.59, 6.16, 27.67], [2.18, 7.71, 27.67], [5.97, 9.91, 27.66], [3.44, 9.91, 28.22], [-0.0, 7.94, 29.4], [3.44, 5.96, 29.43], [3.43, 9.88, 30.6], [4.72, 7.72, 31.17], [1.27, 6.18, 31.17], [0.89, 9.91, 31.14], [5.11, 6.2, 53.61], [3.39, 4.49, 53.38], [3.39, 7.89, 52.71], [5.11, 3.46, 52.16], [5.11, 9.4, 51.99], [5.11, 1.31, 52.0], [3.39, 10.55, 51.38], [5.11, 5.58, 51.18], [3.39, 3.14, 50.6], [3.39, 6.75, 50.54], [3.39, 0.83, 50.73], [5.11, 8.35, 50.11], [5.11, 0.05, 49.22], [3.39, 10.0, 48.84], [5.11, 3.88, 48.85], [3.39, 6.06, 48.46], [3.39, 2.4, 47.61], [5.11, 6.8, 47.13], [5.11, 0.84, 47.1], [5.11, 9.06, 47.08], [3.39, 11.5, 46.49], [5.11, 4.76, 46.21], [3.39, 7.19, 45.61], [3.39, 3.51, 45.59], [3.39, 9.46, 45.56], [5.11, 1.95, 45.08], [5.11, 10.23, 44.23], [3.39, 0.41, 43.87], [5.11, 6.37, 43.83], [3.39, 4.27, 43.47], [3.39, 7.91, 42.62], [5.11, 3.5, 42.14], [5.11, 9.47, 42.11], [5.11, 1.24, 42.09], [3.39, 10.71, 41.49], [5.11, 5.55, 41.21], [3.39, 3.11, 40.62], [3.39, 6.79, 40.59], [3.39, 0.85, 40.56], [5.11, 8.35, 40.08], [5.11, 0.09, 39.24], [3.39, 9.84, 38.86], [5.11, 4.05, 38.87], [3.39, 6.01, 38.47], [3.39, 2.4, 37.59], [5.11, 6.78, 36.96], [5.11, 0.81, 37.17], [5.11, 9.09, 37.09], [3.39, 11.54, 36.53], [5.11, 4.6, 36.3], [3.39, 7.26, 35.67], [3.39, 3.46, 35.71], [3.4, 9.42, 35.55], [5.11, 1.94, 35.02], [5.1, 10.4, 34.31], [3.36, 0.3, 34.12], [1.67, 6.2, 53.61], [6.83, 4.49, 53.38], [6.83, 7.89, 52.71], [1.67, 3.46, 52.16], [1.67, 9.4, 51.99], [1.67, 1.31, 52.0], [6.83, 10.55, 51.38], [1.67, 5.58, 51.18], [6.83, 3.14, 50.6], [6.83, 6.75, 50.54], [6.83, 0.83, 50.73], [1.67, 8.35, 50.11], [1.67, 0.05, 49.22], [6.83, 10.0, 48.84], [1.67, 3.88, 48.85], [6.83, 6.06, 48.46], [6.83, 2.4, 47.61], [1.67, 6.8, 47.13], [1.67, 0.84, 47.1], [1.67, 9.06, 47.08], [6.83, 11.5, 46.49], [1.67, 4.76, 46.21], [6.83, 7.19, 45.61], [6.83, 3.51, 45.59], [6.83, 9.46, 45.56], [1.67, 1.95, 45.08], [1.67, 10.23, 44.23], [6.83, 0.41, 43.87], [1.67, 6.37, 43.83], [6.83, 4.27, 43.47], [6.83, 7.91, 42.62], [1.67, 3.5, 42.14], [1.67, 9.47, 42.11], [1.67, 1.24, 42.09], [6.83, 10.71, 41.49], [1.67, 5.55, 41.21], [6.83, 3.11, 40.62], [6.83, 6.79, 40.59], [6.83, 0.85, 40.56], [1.67, 8.35, 40.08], [1.67, 0.09, 39.24], [6.83, 9.84, 38.86], [1.67, 4.05, 38.87], [6.83, 6.01, 38.47], [6.83, 2.4, 37.6], [1.67, 6.78, 36.96], [1.67, 0.81, 37.17], [1.67, 9.09, 37.09], [6.82, 11.54, 36.52], [1.67, 4.6, 36.3], [6.83, 7.26, 35.67], [6.83, 3.45, 35.72], [6.83, 9.42, 35.56], [1.66, 1.94, 35.03], [1.68, 10.41, 34.31], [6.8, 0.27, 34.07]], "largest_force_eV_per_A": 0.064}, "notes_on_the_results": {"warnings": ["SrY₂O₄'s bare levels, and so the dipole, are those of its partly filled plane, and may be far from a real surface's. So may the line-up, where the crystals hardly bond.", "The comparison with measurements had no search of the whole zone, and took every spin–orbit shift from r²SCAN, so it doesn't test how the edges of CrGeTe₃ are found here."]}, "run_times": ["structure search with the learned potential PET-MAD and D3 (192 atoms): 457 s on 16 vCPUs (AMD EPYC).", "r²SCAN+rVV10 potentials and edges of a bulk crystal in our DFT code, 2 runs (10 to 28 atoms): 9 to 16 s each on 16 vCPUs (AMD EPYC).", "HSE06 band edges of a bulk crystal in our DFT code (10 atoms): 57 s on 16 vCPUs (Intel Xeon).", "HSE06 band edges of a bulk crystal in our DFT code (28 atoms): 7 s on 60 vCPUs (AMD EPYC).", "r²SCAN+rVV10 relaxation of a slab in our DFT code, 3 runs (80 to 192 atoms): 51 to 1,613 s each on 16 vCPUs (AMD EPYC).", "r²SCAN+rVV10 single point of a slab in our DFT code (192 atoms): 497 s on 60 vCPUs (Intel Xeon).", "r²SCAN+rVV10 single point of a slab in our DFT code, 2 runs (80 to 112 atoms): 57 to 63 s each on 16 vCPUs (AMD EPYC).", "HSE06 band edges of CrGeTe₃, at listed points and over the zone, in our DFT code (10 atoms): 70 s on 16 vCPUs (AMD EPYC).", "HSE06 band edges of CrGeTe₃ over the zone, without and with spin–orbit coupling, each started from r²SCAN, in our DFT code (10 atoms): 4,321 s on 16 vCPUs (Intel Xeon).", "HSE06 band edges of SrY₂O₄, at listed points and over the zone, in our DFT code (28 atoms): 31 s on 16 vCPUs (AMD EPYC)."]}